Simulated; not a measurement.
{"film": "amorphous In–Hf oxide (In:Hf = 5:1)", "defect": "one H in an oxygen vacancy", "series": "Single H atoms in oxygen vacancies in amorphous In–Hf oxide (In:Hf = 5:1), from site to site", "method": "Plane-wave PAW DFT in our DFT code, at the one k-point (¼, ¼, ¼) and at the film's own fixed lattice. r²SCAN found the structures, with the middle of a smooth cutoff at 330 eV in the searches and then at 540 eV. HSE06, DD-PBE0 and HISS are single points at those structures, at 510 eV. DD-PBE0 has 1/ε∞ = 0.243 of exact exchange, by the film's calculated ε∞, and HISS is a double range-separated hybrid. An even number of electrons was relaxed without spin, and then tested for a lower magnetic state in r²SCAN, but in the hybrids only at saddles with a narrow gap. \"HSE06, relaxed\" is no single point, but has each structure converged again in HSE06. At each charge DFT relaxed starting structures about the site, and for a full shell that stayed there a learned potential proposed more. The lowest form at the site was taken, which needn't be the lowest in the cell. Where hops were searched, it then settled, step by step, into any lower minimum that it reaches with its electrons kept, either over less than 0.2 eV or, if that minimum is no hop away, by a way no higher than its lowest hop. Values are for the settled form unless they say otherwise. Only forms with the H on metal were searched, and a hydroxyl beside trapped electrons may lie lower, as one did by 1.1 eV in r²SCAN in a cell of amorphous SnO₂. Further electrons count as the defect's if a metal within 4.2 Å of the H has a good share of them, so their trap may be a new bond beside it. Some starts at −1 moved metals, an O or the H by 1 to 3 Å to make room for one, and how fast such a form arises is unknown. The learned potential followed up only the first round of those starts, and only where that gave a new or lower form. A hop moves an O or H by over 1.5 Å to another site, or changes what an H is bonded to. It keeps any trapped electrons at every minimum and saddle on its way, and in r²SCAN has a barrier back of at least 0.15 eV. Its barrier is r²SCAN's highest saddle over the start, with no zero-point energy or correction for images. Where it has several, those within 0.1 eV of that one were tested too, and some lower ones, as where its prefactor is large. Its rate adds the waiting time over any of them that lengthens the wait by a quarter or more in some method. An untested one may still be the slowest. A rate is along that one way, and counts no time in any minimum but the start. A hop's end may fall further. A single hop may be undone, so these aren't the activation energies of diffusion. Climbing-image nudged elastic bands (NEBs) ran towards the likeliest neighbouring minima. A saddle was sought at each hump, and any that converged was relaxed down both sides, until saddles, or NEBs with no hump, joined the two ends, or a few rounds had run. The lowest hops found are given, with each sort of end in turn. Rates are from harmonic transition-state theory with quantum modes and no thermal expansion, times Skodje and Truhlar's tunnelling factor for a parabolic barrier. A prefactor is one saddle's rate divided by exp(−barrier/kT), so it includes the zero-point energy, which the barrier leaves out. Every method's rate has r²SCAN's prefactor, in which any other mode within 15 cm⁻¹ of zero counts as 15. The modes are the whole cell's, at the lower cutoff. Structures and charges are r²SCAN's. A metal counts as bonded to O and to H within 2.65 and 2.45 Å for In and 2.75 and 2.45 Å for Hf. A bond to O is broken or made if it passes that by 0.15 Å on both sides. Coordinates are in Å from the O, the vacant site, the H or the middle of two H.", "film's_making": "The film is modelled by 6 cubic and periodic cells of 155 atoms, with no surface and no hydrogen of their own. They're fully oxidised (In at +3, Hf at +4), so no cation dopes them, and they have no carriers. A learned potential cooled each from a melt, at 30 K/ps from 1,900 to 700 K, at no pressure. Its cations began mixed at random, and cells so small can't show whether they would separate. 5 more of this film's cells were dropped for beginning to crystallise. r²SCAN relaxed the cells to zero pressure, though a cube keeps a shear stress, mostly of 1 to 2 GPa, and aged them: it put a vacancy (neutral, and +2) or a proton at each O, or a hydride beside each metal atom, relaxed, undid that and relaxed again, and kept forms that were over 0.04 eV lower with no O–O or metal–metal bond. A wider search can still find lower ones. A sputtered or ALD film isn't made so, and its structure may differ.", "known_errors": "A random sample of defects was repeated, across some tens of amorphous oxides of In or Sn with various other cations. At the same structures, 55 r²SCAN barriers differed in VASP by 0.04 eV (root mean square; 5% of their mean). Against the RPA at the same structures, 227 barriers differed by 14% of their mean in r²SCAN, 8% in HSE06, 7% in DD-PBE0 and 18% in HISS (root mean squares). On average r²SCAN's were 7% lower, and HISS's 7% higher. The following tests are of the same methods in amorphous In–Ga–Zn oxides, and not in this film. At 34 sites r²SCAN's search was repeated with twice the effort and another seed. Of their 50 lowest barriers, 37 stayed within 0.05 eV. The rest moved by a median of 24%, and three several-fold, mostly as the defect began in another form. At the full cutoff and with opposite finite differences, 12 hops' r²SCAN prefactors moved by 0.08 of a decade (root mean square; 20%), but the harmonic approximation itself wasn't tested. Converged again in cells eight times as large, in r²SCAN at the lower cutoff, 61 barriers moved by 0.10 eV (root mean square; 12% of their mean), and most where the defect rearranges the film widely. Nine more had saddles whose filled level lay over r²SCAN's conduction edge or within 0.3 eV of it, and at least four of those ionised. Even with their electrons kept at the defect, the nine fell by 25% on average (17% in HSE06 at those structures), and two by over 75%.", "lab_check": "Nothing that this method gives for defects in this film has been checked against measurements. Against six measured amorphous oxides with Sn or Mg, HSE06's gaps were on average 31% too narrow, and HISS's and DD-PBE0's 12 and 15% off (root mean squares). What follows is of the same method in oxides of In, Ga and Zn alone. We found no measured barrier or rate that is known to be this defect's, so these values are unchecked. Models of films' anneals and transistors' drift that were built on like calculations have missed their tests against measurements.", "cell": {"atoms": "In50 Hf10 O95", "side_Å": 12.62, "film's_density_g/cm³": 7.47}, "site": "cell 2, site 136 (In4), an O that was chosen at random, apart from its cell's others", "charges": [{"charge": "+1", "start": {"vacant_O_site_in_the_perfect_film": {"its_metals_(and_how_many_O_each_has)": "In at 2.12 Å (5 O), In at 2.13 Å (5 O), In at 2.27 Å (6 O), In at 2.36 Å (6 O)", "Bader_charge_e": -1.29, "electron's_potential_energy_over_the_mean_at_O_eV": -0.42}, "hydrogen_is": "H on metal", "hydrogen": [{"nearest_O_Å": 2.8, "its_metals": "In at 1.96 Å (4 O), In at 1.98 Å (4 O)", "Bader_charge_e": -0.5}]}, "search": "36 relaxations at neighbouring places, 21 NEBs and 26 saddles", "hops": [{"hop": "from H on metal to a hydroxyl", "saddles_on_the_way": 1, "H_moves_Å": [2.34], "film's_change": {"furthest_move": "In by 0.34 Å"}, "saddle": {"its_unstable_mode_moves_most": "H", "hydrogen": [{"nearest_O_Å": 1.61, "its_metals": "In at 2.01 Å (4 O), In at 2.26 Å (4 O)", "Bader_charge_e": -0.16}], "atoms_within_3.5_Å_of_the_moving_H_xyz": "H 0.00 0.00 0.00; O 0.09 -0.45 -1.54; In 1.58 0.72 1.01; In -1.57 -0.62 1.51; O -1.49 -2.44 0.35; O -2.81 0.58 0.31; O 2.90 0.51 -0.65; In -0.99 0.98 -2.75; In -1.25 -2.25 -1.85; In -1.94 2.48 0.49; In 2.09 -0.49 -2.40; O 1.71 2.74 0.28; O 2.27 -0.90 2.14; O -1.11 2.71 -1.51; O -0.35 -1.80 2.94", "imaginary_wavenumber_cm⁻¹": 1144}, "end": {"hydrogen_is": "a hydroxyl", "hydrogen": [{"nearest_O_Å": 0.972, "next_O_Å": 2.82, "between_those_O_Å": 3.15, "nearest_O's_metals": "In at 2.22 Å (5 O), In at 2.23 Å (6 O), In at 2.35 Å (6 O)", "Bader_charge_e": 0.52}], "trapped_electrons": {"of_the_highest_filled_level": "In with 4 O has 15% (and gains 0.56 e), In with 4 O has 15% (and gains 0.57 e)", "closest_of_those_metals": "In–In at 3.20 Å, against 3.77 in the perfect film"}}, "end_over_the_start_eV": {"r²SCAN": -0.5, "HSE06": -0.59, "DD-PBE0": -0.59, "HISS": -0.49, "HSE06, relaxed": -0.59}, "barrier_eV": {"r²SCAN": 0.91, "HSE06": 0.97, "DD-PBE0": 0.97, "HISS": 1.19, "HSE06, relaxed": 0.97}, "barrier's_range_across_methods": {"eV": 0.28, "percent_of_their_mean": 28}, "repeats": [{"method": "Exact exchange with RPA correlation in our DFT code, on r²SCAN's orbitals, with a screening cutoff of 200 eV and at the same k-point and structures. The program warns of so coarse a mesh, but in one InGaZnO₄ cell a 2×2×2 one moved a level and two barriers by under 0.01 eV (about 1% of a barrier).", "barrier_eV": 1.03}], "zero-point_change_eV": -0.06, "rates": {"100 °C": {"prefactor_THz": 200.0, "log10_of_the_rate_per_second": {"r²SCAN": 2.1, "HSE06": 1.2, "DD-PBE0": 1.2, "HISS": -1.7, "HSE06, relaxed": 1.2}, "range_in_decades": 3.8, "H's_rate_over_D's": 2.8}, "250 °C": {"prefactor_THz": 86.0, "log10_of_the_rate_per_second": {"r²SCAN": 5.2, "HSE06": 4.6, "DD-PBE0": 4.6, "HISS": 2.5, "HSE06, relaxed": 4.6}, "range_in_decades": 2.7, "H's_rate_over_D's": 1.9}, "400 °C": {"prefactor_THz": 64.0, "log10_of_the_rate_per_second": {"r²SCAN": 7.0, "HSE06": 6.6, "DD-PBE0": 6.6, "HISS": 4.9, "HSE06, relaxed": 6.6}, "range_in_decades": 2.1, "H's_rate_over_D's": 1.7}}}, {"hop": "from H on metal to a hydroxyl", "saddles_on_the_way": 2, "H_moves_Å": [2.46], "film's_change": {"furthest_move": "O by 0.66 Å", "move_over_0.5_Å": "2 O and 2 In", "bonds_broken": "3 In–O", "bonds_made": "2 In–O"}, "saddle": {"its_unstable_mode_moves_most": "H", "hydrogen": [{"nearest_O_Å": 1.459, "its_metals": "In at 2.02 Å (4 O), In at 2.33 Å (5 O)", "Bader_charge_e": -0.07}], "atoms_within_3.5_Å_of_the_moving_H_xyz": "H 0.00 0.00 0.00; O 1.34 -0.58 0.05; In -1.97 -0.32 -0.34; In 1.74 1.22 -0.96; O -0.98 -1.91 1.00; In -0.15 1.44 2.03; O 1.49 2.27 0.87; In 1.07 -2.00 1.90; O 0.58 -0.39 3.17; O -2.13 -2.15 -1.67; In -0.82 -3.34 -0.48", "imaginary_wavenumber_cm⁻¹": 1286}, "end": {"hydrogen_is": "a hydroxyl", "hydrogen": [{"nearest_O_Å": 0.975, "next_O_Å": 1.93, "between_those_O_Å": 2.89, "nearest_O's_metals": "In at 2.08 Å (5 O), In at 2.20 Å (6 O)", "Bader_charge_e": 0.58}], "trapped_electrons": {"of_the_highest_filled_level": "In with 4 O has 23% (and gains 0.75 e), In with 5 O has 11% (and gains 0.32 e)", "closest_of_those_metals": "In–In at 3.21 Å, against 3.71 in the perfect film"}}, "end_over_the_start_eV": {"r²SCAN": 0.14, "HSE06": 0.11, "DD-PBE0": 0.11, "HISS": 0.35, "HSE06, relaxed": 0.11}, "barrier_eV": {"r²SCAN": 1.28, "HSE06": 1.36, "DD-PBE0": 1.36, "HISS": 1.62, "HSE06, relaxed": 1.36}, "barrier's_range_across_methods": {"eV": 0.34, "percent_of_their_mean": 25}, "zero-point_change_eV": -0.09, "rates": {"100 °C": {"prefactor_THz": 850.0, "log10_of_the_rate_per_second": {"r²SCAN": -2.3, "HSE06": -3.5, "DD-PBE0": -3.5, "HISS": -6.9, "HSE06, relaxed": -3.4}, "range_in_decades": 4.6, "H's_rate_over_D's": 3.7}, "250 °C": {"prefactor_THz": 270.0, "log10_of_the_rate_per_second": {"r²SCAN": 2.1, "HSE06": 1.3, "DD-PBE0": 1.3, "HISS": -1.2, "HSE06, relaxed": 1.3}, "range_in_decades": 3.3, "H's_rate_over_D's": 2.1}, "400 °C": {"prefactor_THz": 180.0, "log10_of_the_rate_per_second": {"r²SCAN": 4.7, "HSE06": 4.1, "DD-PBE0": 4.1, "HISS": 2.1, "HSE06, relaxed": 4.1}, "range_in_decades": 2.6, "H's_rate_over_D's": 1.7}}}, {"hop": "from H on metal to a hydroxyl", "saddles_on_the_way": 1, "H_moves_Å": [2.26], "film's_change": {"furthest_move": "O by 0.50 Å", "bonds_broken": "1 In–O", "bonds_made": "1 In–O"}, "saddle": {"its_unstable_mode_moves_most": "H", "hydrogen": [{"nearest_O_Å": 1.563, "its_metals": "In at 2.00 Å (4 O), In at 2.40 Å (5 O), In at 2.44 Å (5 O)", "Bader_charge_e": -0.18}], "atoms_within_3.5_Å_of_the_moving_H_xyz": "H 0.00 0.00 0.00; O -1.22 0.90 0.38; In -0.59 -1.79 -0.66; In -1.07 1.30 -1.71; In 1.47 0.01 1.94; O -0.42 -0.14 2.71; O -1.87 -0.61 -1.92; In 2.60 -0.47 -1.21; O 1.16 2.28 1.42; O -1.97 -1.97 1.02; O 0.42 2.82 -1.15; O 3.02 0.71 0.62; Hf -2.49 -0.11 2.06; In -0.87 2.72 1.53; O 0.63 -3.12 0.72", "imaginary_wavenumber_cm⁻¹": 1241}, "end": {"hydrogen_is": "a hydroxyl", "hydrogen": [{"nearest_O_Å": 0.967, "next_O_Å": 2.22, "between_those_O_Å": 2.65, "nearest_O's_metals": "In at 2.22 Å (5 O), In at 2.26 Å (6 O), Hf at 2.37 Å (7 O)", "Bader_charge_e": 0.54}], "trapped_electrons": {"of_the_highest_filled_level": "In with 4 O has 17% (and gains 0.57 e), In with 4 O has 16% (and gains 0.52 e)", "closest_of_those_metals": "In–In at 3.07 Å, against 3.77 in the perfect film"}}, "end_over_the_start_eV": {"r²SCAN": -0.17, "HSE06": -0.26, "DD-PBE0": -0.26, "HISS": -0.11, "HSE06, relaxed": -0.26}, "barrier_eV": {"r²SCAN": 1.3, "HSE06": 1.43, "DD-PBE0": 1.43, "HISS": 1.73, "HSE06, relaxed": 1.45}, "barrier's_range_across_methods": {"eV": 0.43, "percent_of_their_mean": 29}, "zero-point_change_eV": -0.07, "rates": {"100 °C": {"prefactor_THz": 180.0, "log10_of_the_rate_per_second": {"r²SCAN": -3.4, "HSE06": -5.1, "DD-PBE0": -5.1, "HISS": -9.2, "HSE06, relaxed": -5.3}, "range_in_decades": 5.8, "H's_rate_over_D's": 3.1}, "250 °C": {"prefactor_THz": 66.0, "log10_of_the_rate_per_second": {"r²SCAN": 1.3, "HSE06": 0.0, "DD-PBE0": 0.0, "HISS": -2.9, "HSE06, relaxed": -0.1}, "range_in_decades": 4.1, "H's_rate_over_D's": 1.9}, "400 °C": {"prefactor_THz": 47.0, "log10_of_the_rate_per_second": {"r²SCAN": 3.9, "HSE06": 2.9, "DD-PBE0": 2.9, "HISS": 0.7, "HSE06, relaxed": 2.8}, "range_in_decades": 3.2, "H's_rate_over_D's": 1.7}}}]}], "note_on_the_runs": "A run of rough relaxations has up to four, with the time of all and the steps of the longest.", "run_times": ["rough r²SCAN relaxations of a search, in our DFT code, 9 runs (155 atoms): 441 to 2,050 s each on 4 vCPUs (AMD EPYC, Intel Xeon).", "rough r²SCAN bands, with their saddles and descents, in our DFT code, 21 runs (155 atoms): 588 to 4,510 s each on 4 vCPUs (AMD EPYC, Intel Xeon).", "r²SCAN saddle search and single point, in our DFT code, 3 runs (155 atoms): 596 to 649 s each on 8 vCPUs (AMD EPYC, Intel Xeon).", "single points in HSE06, DD-PBE0, HISS, with the search for lower states, in our DFT code, 6 runs (155 atoms): 43 to 63 s each on one H100.", "HSE06 saddle search and single point, in our DFT code, 3 runs (155 atoms): 31 to 65 s each on one H100.", "r²SCAN relaxation and single point, in our DFT code, 3 runs (155 atoms): 305 to 374 s each on 8 vCPUs (AMD EPYC).", "HSE06 relaxation and single point, in our DFT code, 3 runs (155 atoms): 24 to 25 s each on one H100.", "the whole cell's rough r²SCAN force constants, by finite differences, in our DFT code, 4 runs (155 atoms): 166 to 181 s each on one H100.", "single point with r²SCAN, then the RPA, in our DFT code, 2 runs (155 atoms): 87 to 89 s each on one H100."]}